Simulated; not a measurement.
{"formula": "Fr2RaZn3F12", "space_group": "R-3m", "property": "Bader charges", "method": {"name": "r²SCAN, with Bader's analysis of the density", "program": "our DFT code", "known_error": "In our tests on over 100 crystals, our DFT code's and VASP's mean charges of an element differed by 0.01 e in the median, and by about 0.3 e at most, in perchlorates, where our DFT code's match a calculation with all the electrons."}, "notes": ["A Bader charge is not an oxidation state: in a salt it's usually smaller, and in an alloy it also counts how the atoms share the space.", "Our own script averages the atoms' charges, and gives any maximum of the density on a bond between two like atoms of a non-metal or metalloid to those atoms.", "Electrons between the atoms, as in an electride, count as an atom's unless the density has a maximum there.", "The values leave out spin–orbit coupling.", "The remaining notes are on the crystal's structure and ground state.", "Nearly all the compounds of Fr and Ra from which the hull is built are copies of like elements' compounds, so a missing competing phase is likelier than usual.", "Without a U, r²SCAN can turn an insulating oxide or halide with moments into a metal.", "r²SCAN can give a metal moments that are too large, or that the real one lacks, and can choose the wrong order."], "caution": "The crystal's structure or ground state is in some doubt; see the notes after the results.", "structure": {"cell": {"a": 7.635, "c": 18.153}, "sites": [["Fr", "6c", 0, 0, 0.3926], ["Ra", "3a", 0, 0, 0], ["Zn", "9d", 0.5, 0, 0.5], ["F", "18h", 0.1234, 0.8766, 0.1484], ["F", "18h", 0.1459, 0.8541, 0.7311]], "relaxed_in": "r²SCAN", "starting_structure": "a guess, made by putting other elements into another crystal's structure, with its cell estimated from like compounds, by learned potentials and a fit to DFT's volumes"}, "values": {"mean_charges_e": {"Fr": 0.97, "Ra": 1.78, "Zn": 1.67, "F": -0.73}, "mean_basin_volumes_Å3": {"Fr": 38.9, "Ra": 26.6, "Zn": 7.7, "F": 14.8}}, "ground_state": {"method": "r²SCAN", "program": "our DFT code", "energy_above_hull_meV_per_atom": 0, "magnetic_order": "ferromagnetic", "kind_of_order_is_decided_in_this_method": false}, "notes_on_the_results": {"notes": ["The remaining notes are on the crystal's structure and ground state.", "The magnetic order is undecided, since the lowest states are too close to rank with confidence.", "The ground state's Fermi level lies about 0.3 eV below a gap of about 5.8 eV, with 2 holes between them for every 18 atoms."]}, "run_times": {"this_property": ["Our DFT code, r²SCAN single point with Bader charges (18 atoms, 400 k-points, spin-polarised): 2.0 min on 16 vCPUs (Intel Xeon)."]}}